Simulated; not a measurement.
{"formula": "Ca2Y3Sn4", "space_group": "P2_1/c", "property": "magnetic ground state among collinear orders", "method": {"name": "r²SCAN", "program": "dft", "known_error": "On metals with no moment on V to Ni or in an f shell in our tests, it told rightly whether a magnet has a net moment or is an antiferromagnet in 4 of 7, gave moments to 7 of 18 that have no magnetic order, and made weak magnets' moments several times too large. Its competing phases and elements may have used any of our builds. Put on one zero, their energies agreed within 0.13 meV per atom in nine of ten, but about one magnetic run in fifty ended in another state."}, "notes": ["The moments are spins alone, and a site's is that within a sphere whose radius is about 0.4 of its atom's shortest bond.", "A label such as Y1 counts that element's sites, in the structure's order.", "The values with spin–orbit coupling rest on a further run, with no atom moved and the spins started along c. All the others leave it out.", "The polarisation is averaged over about 0.1 eV."], "caution": "Some of these results are doubtful; see the notes after them.", "structure": {"cell": {"a": 8.292, "b": 8.428, "c": 7.941, "beta": 107.17}, "sites": [["Ca", "4e", 0.3082, 0.1834, 0.4324], ["Y", "2a", 0, 0, 0], ["Y", "4e", 0.2547, 0.6692, 0.2473], ["Sn", "4e", 0.0061, 0.1292, 0.633], ["Sn", "4e", 0.4145, 0.534, 0.6392]], "relaxed_in": "r²SCAN", "starting_structure": "a guess, made by putting other elements into another crystal's structure, and relaxing or resizing it with learned potentials"}, "values": {"magnetic_order": "ferromagnetic", "kind_of_order_is_decided_in_this_method": false, "net_moment_μB_per_formula_unit": 0.94, "magnetisation_T": 0.041, "site_moments_μB": {"Y1": 0.17, "Y2": 0.09}, "spin_polarisation_at_fermi_level_percent": 47, "with_spin_orbit": {"sizes_of_spin_moments_μB": {"Y": 0.12}, "net_spin_moment_μB_per_formula_unit": 0.95}, "without_it_on_the_same_k_points": {"sizes_of_spin_moments_μB": {"Y": 0.12}, "net_spin_moment_μB_per_formula_unit": 0.96}, "list_of_orders": [{"order": "parallel spins", "energy_meV_per_magnetic_atom": 0}, {"order": "spins opposed in all of the Y1–Y1 pairs at 8.29 Å", "energy_meV_per_magnetic_atom": 0.7}, {"order": "no moments", "energy_meV_per_magnetic_atom": 15.3}]}, "ground_state": {"method": "r²SCAN", "program": "dft", "energy_above_hull_meV_per_atom": 0}, "notes_on_the_results": {"notes": ["By their coarse meshes of k-points, the list's energies can be several meV off.", "The magnetic order is undecided, since the lowest states are too close to rank with confidence. One of them has opposed spins and no net moment, and the values are for another. DFT often gives a metal weak moments that the real one lacks, so this one's may not be real.", "This is the lowest state found from seven collinear starts. The list's distances and energies, per Y, are from rougher runs with fewer k-points, on the structure relaxed from parallel spins. With the full k-points, and relaxed only where that promised a gain, the best other state lies 1.0 meV per Y higher.", "The minority spin has a gap of 0.28 eV, with the Fermi level within 0.05 eV of its upper edge."]}}